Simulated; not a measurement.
{"formula": "Ac4N2S3", "space_group": "Pnnm", "property": "Bader charges", "method": {"name": "r²SCAN+rVV10, with Bader's analysis of the density", "program": "our DFT code", "known_error": "In our tests on over 100 crystals, our DFT code's and VASP's mean charges of an element differed by 0.01 e in the median, and by about 0.3 e at most, in perchlorates, where our DFT code's match a calculation with all the electrons."}, "notes": ["Sites are numbered by element in the order of the structure's list, and are given only where an element's atoms differ by 0.05 e or more.", "A Bader charge is not an oxidation state: in a salt it's usually smaller, and in an alloy it also counts how the atoms share the space.", "Our own script averages the atoms' charges, and gives any maximum of the density on a bond between two like atoms of a non-metal or metalloid to those atoms.", "The values leave out spin–orbit coupling.", "The remaining notes are on the crystal's structure and ground state.", "The gap in r²SCAN+rVV10 is typically 20 to 30% too narrow, by our tests."], "values": {"mean_charges_e": {"Ac": 2.0, "N": -1.85, "S": -1.43}, "charges_of_unlike_sites_e": {"Ac1": 1.96, "Ac2": 2.04}, "mean_basin_volumes_Å3": {"Ac": 25.1, "N": 19.6, "S": 30.8}}, "structure": {"cell": {"a": 6.64, "b": 16.343, "c": 4.274}, "sites": [["Ac", "4g", 0.2277, 0.4347, 0], ["Ac", "4g", 0.2607, 0.1573, 0], ["N", "4g", 0.1351, 0.5843, 0], ["S", "2a", 0, 0, 0], ["S", "4g", 0.2653, 0.8006, 0]], "relaxed_in": "r²SCAN+rVV10", "starting_structure": "a guess, made by putting other elements into another crystal's structure, and relaxing or resizing it with learned potentials"}, "ground_state": {"method": "r²SCAN+rVV10", "program": "our DFT code", "energy_above_hull_meV_per_atom": 0, "magnetic_order": "none"}, "run_times": {"this_property": ["Our DFT code, r²SCAN+rVV10 single point with Bader charges (18 atoms, 100 k-points): 24 s on 16 vCPUs (Intel Xeon)."]}}